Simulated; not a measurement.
{"series": "Adsorption of compounds of C on bare monoclinic ZrO₂(-111)", "what_changes": "the ligands", "about": "These values are gathered from the members' own records, and the series may have further members that aren't given here. A pair of members is compared in the methods that have both. The methods disagree on it if two put it in opposite orders, each by more than any stated margin, and it's otherwise too close to tell if one is within that margin. Signs are counted likewise. A percentage is null where the mean size is within the margin. Agreement between methods doesn't show that they're right.", "quantities": [{"quantity": "adsorption energy, in eV", "methods_and_checks": ["Plane-wave PAW DFT, with one adsorbate in a periodic slab's cell. A learned potential proposed the poses, r²SCAN+rVV10 relaxed the best, and the other functionals took its lowest structure, which they relaxed again on metals and left as it was elsewhere, so another form may be lower in them. Each value is for the lowest structure found in which the adsorbate stays whole, counted from the clean slab and the free adsorbate, and is negative for binding. A member that reacted in every start, or in effect in its lowest structure, is missing. Reactions weren't searched for and no barrier was calculated, so a member with no remark on a lower product may be only metastable too. Members can also differ in their cell, as each one's coverage shows, and unlike surfaces in their slab's thickness and in how fully they're ended."], "members": [{"member": "CH4", "note": "0.8 per nm²; H partly bonded to the surface's Zr at 2.64 Å", "r²SCAN+rVV10": -0.29, "rev-vdW-DF2": -0.22, "RPBE-D3": -0.22, "HSE06-D3": -0.31, "ωB97M-V": -0.3}, {"member": "CH3F", "note": "0.8 per nm²; F bonded to the surface's Zr at 2.35 Å; its class is unchecked against measurements", "r²SCAN+rVV10": -0.75, "rev-vdW-DF2": -0.61, "RPBE-D3": -0.48, "HSE06-D3": -0.67, "ωB97M-V": -0.77}, {"member": "CH2F2", "note": "0.8 per nm²; F bonded to the surface's Zr at 2.51 Å; its class is unchecked against measurements", "r²SCAN+rVV10": -0.84, "rev-vdW-DF2": -0.64, "RPBE-D3": -0.44, "HSE06-D3": -0.68, "ωB97M-V": -0.85}, {"member": "CHF3", "note": "0.8 per nm²; F bonded to the surface's Zr at 2.54 Å; its class is unchecked against measurements", "r²SCAN+rVV10": -0.73, "rev-vdW-DF2": -0.55, "RPBE-D3": -0.39, "HSE06-D3": -0.6, "ωB97M-V": -0.74}, {"member": "CF4", "note": "0.8 per nm²; F bonded to the surface's Zr at 2.67 Å; its class is unchecked against measurements", "r²SCAN+rVV10": -0.42, "rev-vdW-DF2": -0.26, "RPBE-D3": -0.13, "HSE06-D3": -0.29, "ωB97M-V": -0.41}], "agreement": {"margin": 0.05, "all methods": {"on_each_member's_sign": {"agree": 5, "disagree": 0}, "on_each_pair's_order": {"agree": 6, "disagree": 1, "too_close_to_tell": 3}}, "rev-vdW-DF2 against r²SCAN+rVV10": {"on_each_member's_sign": {"agree": 5, "disagree": 0}, "on_each_pair's_order": {"agree": 7, "disagree": 0, "too_close_to_tell": 3}, "mean_difference": 0.15, "mean_absolute_difference_as_percent_of_the_mean_size": 24.8, "mean_absolute_difference_in_changes_between_members_as_percent_of_their_mean_size": 21.0}, "RPBE-D3 against r²SCAN+rVV10": {"on_each_member's_sign": {"agree": 5, "disagree": 0}, "on_each_pair's_order": {"agree": 6, "disagree": 1, "too_close_to_tell": 3}, "mean_difference": 0.274, "mean_absolute_difference_as_percent_of_the_mean_size": 45.2, "mean_absolute_difference_in_changes_between_members_as_percent_of_their_mean_size": 51.0}, "HSE06-D3 against r²SCAN+rVV10": {"on_each_member's_sign": {"agree": 5, "disagree": 0}, "on_each_pair's_order": {"agree": 7, "disagree": 0, "too_close_to_tell": 3}, "mean_difference": 0.096, "mean_absolute_difference_as_percent_of_the_mean_size": 17.2, "mean_absolute_difference_in_changes_between_members_as_percent_of_their_mean_size": 28.7}, "ωB97M-V against r²SCAN+rVV10": {"on_each_member's_sign": {"agree": 5, "disagree": 0}, "on_each_pair's_order": {"agree": 9, "disagree": 0, "too_close_to_tell": 1}, "mean_difference": -0.008, "mean_absolute_difference_as_percent_of_the_mean_size": 2.0, "mean_absolute_difference_in_changes_between_members_as_percent_of_their_mean_size": 4.2}}}]}